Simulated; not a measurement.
{"reaction": "Rh(cod)Cp + SiH4 → Rh(SiH3)(cod) + CpH", "what": "Silylation in the gas: the SiH3 of SiH4 takes the place of Cp on Rh, and that leaves with its H.", "abbreviations": {"cod": "1,5-cyclooctadiene, C8H12", "CpH": "cyclopentadiene, C5H6", "Cp": "cyclopentadienyl, C5H5"}, "about": "One reaction of two uncharged molecules in the gas. The first is a precursor for atomic layer or chemical vapour deposition, a fragment of one or the product of its earlier exchanges, and the other a co-reactant, etchant, by-product or radical that it may meet. Such reactions run where doses overlap, and are only analogues of those on a surface. The reaction was listed by rule, so the same pair may react faster in another way, and its molecules may never have been made. Each is taken as a monomer, though some, such as BH3 and many of Al's, dimerise. Formulas show which atoms are joined, and no multiple bonds.", "method": {"program": "PySCF 2.15.1, in Gaussian basis sets with density fitting. Elements beyond Kr have scalar-relativistic core potentials, and lighter ones no relativity.", "search": "The learned potential OrbMol-v2 searched each molecule's shapes, conformers and spins. It sought the path from random guesses with the bonds half made, and by drawing the free molecules together, and followed each saddle down on both sides. Isomers of one complex are taken to interconvert freely.", "structures": "The lowest few forms of each molecule and the lowest path's saddles were relaxed in ωB97X-D3(BJ), in def2-TZVP with def2-SVP on C and H. So were that path's intermediates, and the reactants' complex and the deepest one where the potential binds them by over 34 kJ/mol, in one whole spin. That functional also gave the harmonic vibrations (by finite differences), the dipoles, the Mayer bond orders and the Hirshfeld charges, whose free atoms are spherical, spin-restricted Hartree–Fock ones.", "energies": "Single points on those structures in def2-TZVPD, with no counterpoise correction. ωB97M-V is the main method, and each molecule has the spin that is lowest in it. Open shells are unrestricted, and so is a singlet saddle, pair's complex or molecule with a partly filled d shell, where ωB97X-D3(BJ) finds that lower. Those states were tested for stability only in that functional, from which the others start. The d⁰ molecules of Cr, Ru and Os were tested too, unless a doubt says otherwise, but are taken as open shells only where all four functionals prefer that by 8 kJ/mol or more, since exact exchange favours it. Other singlet molecules are restricted and untested. r²SCAN has no exact exchange, and usually puts barriers too low. Spin–orbit coupling is left out, but for the levels of free O, OH and halogen atoms, which are from separate first-order PBE0 runs in our DFT code.", "thermal_terms": "Ideal gases at 1 bar, of rigid rotors with unscaled harmonic vibrations, each in one conformer. The entropy of modes under about 100 cm⁻¹ is damped by Grimme's formula. All the methods share these terms.", "rates": "Transition-state theory from the free reactants over each saddle, with Eckart's tunnelling. That is in series with their meeting, as hard spheres 5 Å across, and with the products' parting, by detailed balance with such a meeting (or for a single product, with its falling apart at kT/h). They're forward rates, in the limit of high pressure, with any complex in a steady state. An error of 10 kJ/mol changes one eightfold at 300 °C. The shared entropies' error can be tenfold too, and isn't in the spread."}, "known_errors": ["Against measurements on small molecules, ωB97M-V missed three of our five marks. Its reaction enthalpies are off by 7 kJ/mol on average (8%) in 27 cases with no transition metal, which passed, and by 20 (24%) in 14 with one, which missed. Its 16 rates of abstraction are off threefold on average, which passed. Its 12 other rates are off twentyfold, and their changes between like cases by 106%, which missed. The worst are its only two of transition metals: Ti(NMe2)4 with NH3 is ten million times too slow, for no known reason, and Fe(CO)4 with H2, which changes spin, 20,000 times too fast. Its 20 activation energies are off by 7 kJ/mol (42%), which missed. In that order CCSD(T), which lacks that Ti case, is off by 6%, 16%, elevenfold, eightfold and 21%. Four more cases have no calculated rate. Nearly all the rates are of silanes and germanes, and none is of Mo, W, Ru, Rh or Ir, nor of an exchange between centres, a silylation, an addition to an oxo or a transfer of O.", "In 47 random cases with a rate, most of them small, a separate search from other random starts gave one over ten times higher in 1 (2%), by 300,000 times, and over ten times lower in 2.", "DFT refines only the potential's lowest saddle for a stage, unless that fails. "], "molecules": {"Rh(cod)Cp": {"spin": "singlet", "reacting_bonds": ["Rh–C 2.22 Å, order 0.43; summed over that group's 5 donor atoms, 1.81"], "charges_e": ["Rh +0.35"], "dipole_D": 0.19, "symmetry_number": 1}, "SiH4": {"spin": "singlet", "reacting_bonds": ["H–Si 1.48 Å, order 0.96"], "dipole_D": 0.0, "symmetry_number": 12}, "Rh(SiH3)(cod)": {"spin": "singlet", "reacting_bonds": ["Rh–Si 2.33 Å, order 0.93"], "charges_e": ["Rh +0.24"], "dipole_D": 4.22, "symmetry_number": 1}, "CpH": {"spin": "singlet", "reacting_bonds": ["H–C 1.11 Å, order 0.92"], "dipole_D": 0.49, "symmetry_number": 2}}, "reaction_enthalpy_at_298_K_kJ_mol": {"ωB97M-V": 174.6, "PW6B95-D3(BJ)": 169.1, "PBE0-D3(BJ)": 164.6, "r²SCAN-D4": 170.1, "range": "10.0 kJ/mol, 6% of their mean size", "signs": "agree"}, "of_which_zero_point_kJ_mol": 2.5, "reaction_entropy_at_298_K_J_mol_K": 50.4, "ωB97M-V_reaction_free_energy_at_1_bar_kJ_mol": {"100 °C": 155.7, "200 °C": 150.4, "300 °C": 145.1, "400 °C": 139.8}, "paths": [{"whole_spin": "singlet", "tries": 184, "path": "The lowest found. A lower one may exist.", "stages": [{"no_saddle_in_DFT": "The potential has one between the reactants' complex and an intermediate that of the reacting bonds has only the old Rh–C and the new Rh–Si. DFT converged one from it, but its descents didn't reach those minima.", "electronic_energy_of_the_potentials_saddle_over_the_free_reactants_kJ_mol": {"ωB97M-V": 82.9, "PW6B95-D3(BJ)": 70.0, "PBE0-D3(BJ)": 67.5, "r²SCAN-D4": 62.9, "range": "20.0 kJ/mol, 28% of their mean size", "signs": "agree"}}, {"saddle_between": "an intermediate that of the reacting bonds has only the old Rh–C and the new Rh–Si and the products' complex, by descents on the potential, whose saddle is like this one", "imaginary_mode_cm-1": "807i", "enthalpy_over_the_free_reactants_at_298_K_kJ_mol": {"ωB97M-V": 143.7, "PW6B95-D3(BJ)": 134.7, "PBE0-D3(BJ)": 123.8, "r²SCAN-D4": 115.2, "range": "28.5 kJ/mol, 22% of their mean size", "signs": "agree"}, "of_which_zero_point_kJ_mol": 0.7, "entropy_at_298_K_J_mol_K": -139.0, "parting": ["Rh–C 2.28 Å, order 0.40; summed over that group's 5 donor atoms, 1.00", "H–Si 2.61 Å, order 0.04"], "forming": ["Rh–Si 2.27 Å, order 0.98", "H–C 1.64 Å, order 0.33"], "other_bonds_between_the_two": ["Rh–H 1.55 Å, order 0.63"], "charge_on_the_first_reactants_atoms_e": 0.13, "structure_Å": "Rh 0.00 0.00 0.00; C -1.52 -0.99 -1.10; H -1.16 -1.99 -1.37; C -1.01 0.07 -1.89; H -0.32 -0.23 -2.68; C -1.75 1.38 -2.18; H -2.82 1.18 -2.30; H -1.41 1.75 -3.16; C -1.51 2.50 -1.15; H -2.25 3.30 -1.29; H -0.53 2.96 -1.36; C -1.50 2.07 0.30; H -0.87 2.66 0.96; C -2.25 1.10 0.88; H -2.13 0.97 1.96; C -3.33 0.29 0.21; H -3.80 0.90 -0.58; H -4.12 0.09 0.94; C -2.84 -1.04 -0.37; H -3.61 -1.46 -1.04; H -2.73 -1.77 0.46; C 1.52 1.83 1.77; H 2.00 2.75 1.43; C 0.55 1.72 2.83; H 0.12 2.56 3.38; C 0.23 0.39 3.01; H -0.48 -0.01 3.73; C 0.96 -0.40 2.03; H 1.31 -1.42 2.26; C 1.82 0.55 1.32; H 2.69 0.29 0.71; Si 1.54 -1.30 -1.04; H 2.36 -2.14 -0.10; H -0.06 -1.18 1.01; H 0.98 -2.25 -2.05; H 2.52 -0.45 -1.79"}], "lowest_complexes_found": [{"what": "the products' complex", "enthalpy_over_the_free_reactants_at_298_K_kJ_mol": {"ωB97M-V": 34.0, "PW6B95-D3(BJ)": 37.0, "PBE0-D3(BJ)": 23.6, "r²SCAN-D4": 31.0, "range": "13.4 kJ/mol, 43% of their mean size", "signs": "agree"}, "entropy_at_298_K_J_mol_K": -167.0, "parting": ["Rh–C 2.14 Å, order 0.68; summed over that group's 5 donor atoms, 2.29", "H–Si 2.57 Å, order 0.00"], "forming": ["Rh–Si 2.37 Å, order 0.81", "H–C 1.10 Å, order 0.95"], "other_bonds_between_the_two": ["C–Si 3.04 Å, order 0.12"], "charge_on_the_first_reactants_atoms_e": 0.17}, {"what": "an intermediate that of the reacting bonds has only the old Rh–C and the new Rh–Si", "enthalpy_over_the_free_reactants_at_298_K_kJ_mol": {"ωB97M-V": 80.0, "PW6B95-D3(BJ)": 79.1, "PBE0-D3(BJ)": 71.4, "r²SCAN-D4": 64.2, "range": "15.8 kJ/mol, 21% of their mean size", "signs": "agree"}, "entropy_at_298_K_J_mol_K": -140.0, "parting": ["Rh–C 2.15 Å, order 0.60; summed over that group's 5 donor atoms, 1.03", "H–Si 2.15 Å, order 0.21"], "forming": ["Rh–Si 2.28 Å, order 0.91", "H–C 2.55 Å, order 0.00"], "other_bonds_between_the_two": ["Rh–H 1.56 Å, order 0.74", "C–Si 2.82 Å, order 0.12"], "charge_on_the_first_reactants_atoms_e": 0.18}]}], "rates": {"°C": [100, 200, 300, 400], "log10_rate_constant_cm3_per_molecule_and_s": {"ωB97M-V": [-33.8, -29.4, -26.5, -24.4], "PW6B95-D3(BJ)": [-32.6, -28.4, -25.7, -23.7], "PBE0-D3(BJ)": [-31.1, -27.2, -24.7, -22.8], "r²SCAN-D4": [-30.7, -26.3, -23.9, -22.2], "range": [3.1, 3.1, 2.6, 2.2]}, "ωB97M-V_log10_chance_per_collision": [-24.4, -20.1, -17.2, -15.1], "ωB97M-V_limited_at_300_°C_by": "a saddle", "ωB97M-V_tunnelling_factor_at_the_highest_saddle": [1.0, 1.0, 1.0, 1.0]}, "doubts": ["Some of these results are doubtful; see the notes after them."], "notes_on_the_results": {"doubts": ["A stage of the singlet path has no saddle in DFT, and its rate takes that stage to be no bottleneck."]}, "run_times": ["search over shapes, conformers and spins, with the learned potential OrbMol-v2, 2 runs (25 to 31 atoms): 74 to 213 s each on 16 vCPUs (AMD EPYC).", "ωB97X-D3(BJ) relaxations and vibrations, and single points in four functionals, in PySCF (31 atoms): 2,997 s on 16 vCPUs (AMD EPYC).", "search over shapes, conformers and spins, with the learned potential OrbMol-v2, 2 runs (5 to 11 atoms): 13 to 20 s each on 4 vCPUs (AMD EPYC, Intel Xeon).", "ωB97X-D3(BJ) relaxations and vibrations, and single points in four functionals, in PySCF, 2 runs (5 to 11 atoms): 24 to 154 s each on 4 vCPUs (AMD EPYC).", "ωB97X-D3(BJ) relaxations and vibrations, and single points in four functionals, in PySCF (25 atoms): 3,254 s on 8 vCPUs (AMD EPYC).", "search for a reaction's path, with the learned potential OrbMol-v2, 2 runs (36 atoms): 2,481 to 2,958 s each on 16 vCPUs (AMD EPYC).", "ωB97X-D3(BJ) saddle search and vibrations, and single points in four functionals, in PySCF, 2 runs (36 atoms): 4,444 to 19,132 s each on 16 vCPUs (AMD EPYC).", "ωB97X-D3(BJ) relaxation of a complex, its vibrations, and single points in four functionals, in PySCF, 2 runs (36 atoms): 6,377 to 7,841 s each on 16 vCPUs (AMD EPYC)."]}